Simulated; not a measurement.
{"material": "P4/mmm NbIr(110) on P4/nmm SrTiN₂(001)", "family": "metals on semiconductors and insulators", "design": {"substrate": "SrTiN2", "film": "NbIr", "fit": 1}, "method": "One abrupt interface between two stoichiometric slabs in vacuum, at 0 K, with the film strained to the substrate. Indices are on the axes of each space group's standard setting. Each crystal was relaxed beforehand in r²SCAN+rVV10 in VASP. The learned potential PET-MAD ranked its faces and endings, and with D3 chose the arrangement, and but for magnetic metals and some other magnets set the film's thinning and inner displacements and each slab's far face, which DFT holds as they are. r²SCAN+rVV10 in our DFT code (PAW, 480 eV, dipole correction) relaxed up to 6 Å on each side of the interface, and the same atoms of each slab alone, for up to three pairs of endings. The values are those of the pair with the highest work of separation less the cost of its two cuts, which is the potential's less what the bare slabs gain in DFT. Band edges are those of the unstrained bulk crystals in HSE06, plus any spin–orbit shift from r²SCAN in VASP, lined up by the atoms' potentials in each slab's middle, and followed to the interface along any field there.", "check_against_measurements": {"summary": "The barriers were compared with published measurements on 249 pairs, whatever face was measured and with a pair's two barriers related by its measured gap, and were 0.45 eV off for electrons and 0.53 for holes (root mean square), with the largest misses on wide gaps. Their differences between two substrates under one metal beat predicting none, though for electrons only narrowly without the gaps of over 5 eV, but those between two metals on one substrate didn't: they were 0.44 eV off against 0.38, though 70% of those measured at 0.2 eV or more had the right sign. The works were compared with those of 62 pairs, mostly from liquid drops on ceramics or glass and then raised by 28% (the median by which the solid metals' calculated surface energies exceed their liquids' measured surface tensions), and were 0.76 J/m² too high on average, most of all on nitrides, SiC and diamond, and their differences were worse than predicting none (1.04 against 0.54 J/m²). The dipole is unchecked. Where two metals' barriers were calculated to differ by 0.65 eV or more, the measured difference was typically a third of that, so a ranking of metals is the calculation's, and may not hold in real contacts. The 25 electron barriers that were calculated at 0.6 eV or less, with 1.5 eV or more for holes, were 0.5 eV too low on average. About a fifth of the library was added after this comparison: most of its magnets, ordered alloys and semimetals, every crystal of over 24 atoms, and those with Pr, Nd or a noble gas. Eleven electron barriers with those metals, seven of them Cr's, were then 0.77 eV off, or 0.43 without Cr on BN, which was 2.2 eV too low. Three more were stopped unfinished.", "properties": {"electron barrier": {"bar": "missed, with an error in a change of substrate of 0.63 eV, against a bar of 0.40 and 1.31 for predicting no change", "least_change_taken_as_resolved": "0.65 eV"}, "hole barrier": {"bar": "missed, with an error in a change of substrate of 0.80 eV, against a bar of 0.40 and 1.71 for predicting no change", "least_change_taken_as_resolved": "0.8 eV"}}, "failed": {"a barrier's change between two metals on one substrate": "an error of 0.44 eV, against a bar of 0.40 and 0.38 for predicting no change", "work of separation": "an error in a change of 1.04 J/m², against a bar of 0.45 and 0.54 for predicting no change"}}, "known_limit": "Against measurements of liquid metals on crystals with a gap, this method's works of separation did worse than predicting no change. They are those of ideal, clean faces, and can be many times the measured ones, above all on diamond, SiC and nitrides.", "warnings": ["Nothing tests how far the two crystals would react in time, or whether this interface could be grown. Other faces, endings or oxygen contents can give very different values."], "caution": "Some of these results are doubtful; see the notes after them.", "substrate": {"formula": "SrTiN2", "space_group": "P4/nmm", "lattice_lengths_A": [3.877, 3.877, 7.692], "face": "(001)", "cells_in_the_ending": 1, "outer_planes_before_relaxing": "SrN, Ti at 1.9 Å, N₂ at 2.6 Å", "on_the_relaxed_bare_face": "each element's outermost atom lies at a depth of 0.0 Å for Sr, 0.1 Å for N and 1.9 Å for Ti", "hse06_gap_eV": 1.92, "r2scan_rvv10_gap_without_spin_orbit_coupling_eV": 1.15, "spin_orbit_coupling_included": true, "bare_ionisation_energy_eV": 3.2, "bare_electron_affinity_eV": 1.29}, "film": {"formula": "NbIr", "space_group": "P4/mmm", "lattice_lengths_A": [2.853, 2.853, 3.857], "face": "(110)", "cells_in_the_ending": 1, "outer_planes_before_relaxing": "NbIr, NbIr at 2.0 Å", "on_the_relaxed_bare_face": "each element's outermost atom lies at a depth of 0.0 Å for Nb and 0.2 Å for Ir", "note": "The lattice lengths are the unstrained crystal's, and the bare levels the strained film's.", "bare_work_function_eV": 4.69}, "fit": "1 cell of NbIr(110) on 1 of SrTiN₂(001), with [1-10] along [100], in 15.0 Å² and 36 atoms; the film is strained by +0.5% and −3.9% in the plane and +2.7% along its normal", "values": {"electron_barrier_eV": -0.15, "hole_barrier_eV": 2.06, "work_of_separation_J_per_m2": 2.81, "shortest_distance_across_A": 2.07, "interface_dipole_eV": 3.55}, "standard_errors": {"electron_barrier_eV": 0.2, "hole_barrier_eV": 0.2, "interface_dipole_eV": 0.2}, "definitions": {"electron_barrier_eV": "The substrate's conduction edge less the Fermi level.", "hole_barrier_eV": "The Fermi level less the substrate's valence edge.", "work_of_separation_J_per_m2": "The energy to part the interface into two relaxed slabs, with the film still strained.", "shortest_distance_across_A": "The shortest distance between an atom of the substrate and one of the film.", "interface_dipole_eV": "How far joining raises the film's levels against the substrate's, from where a common vacuum level puts them.", "standard_errors": "Rough allowances for tied endings, a field in a slab, charge in r²SCAN's bands or a semimetal's gap on the k-mesh. They aren't statistical, and leave out the method's own error."}, "search": ["the learned potential PET-MAD, with D3's dispersion, relaxed 32 placings, and has a work of separation of 2.88 J/m² for this one", "SrTiN₂ ends, before relaxing and in one cell of its face, in SrN, Ti at 1.9 Å, N₂ at 2.6 Å", "NbIr ends, before relaxing and in one cell of its face, in NbIr, NbIr at 2.0 Å", "NbIr's (110) is (100) on the fcc-like axes that are often used for it"], "other_endings": [], "bonding": "shortest distance across 2.07 Å (Nb–N, the film's atom first); contacts within 1.17 times their covalent radii and 0.7 Å of both atoms' shortest: Nb–N 6.7 per nm² at 2.07 Å, Ir–Sr 6.7 per nm² at 2.87 Å", "structure": {"cell_A": [[3.877, 0.0, 0.0], [0.0, 3.877, 0.0], [0.0, 0.0, 48.0]], "symbols": "Sr N Ti N N Ti N Sr Sr N Ti N N Ti N Sr Sr N Ti N N Ti N Sr Nb Ir Nb Ir Nb Ir Nb Ir Nb Ir Nb Ir", "substrate_atoms": 24, "positions_from_the_learned_potential_A": [[0.01, 1.94, 7.23], [1.94, 0.0, 7.39], [1.94, 0.0, 9.2], [3.87, 0.0, 9.86], [1.93, 1.94, 9.86], [3.88, 1.94, 10.52], [0.0, 1.94, 12.35], [1.94, 0.0, 12.45], [0.0, 1.94, 14.94], [1.94, 0.0, 15.05], [1.94, 0.0, 16.88], [0.0, 0.0, 17.54], [1.94, 1.94, 17.54], [0.0, 1.94, 18.21], [0.0, 1.94, 20.04], [1.94, 0.0, 20.15], [0.0, 1.94, 22.64], [1.94, 0.0, 22.74], [1.94, 0.0, 24.56], [3.88, 0.0, 25.27], [1.94, 1.94, 25.27], [0.0, 1.94, 25.91], [0.0, 1.95, 27.8], [1.94, 3.87, 27.66], [1.96, 1.89, 40.77], [0.01, 3.81, 40.65], [0.01, 1.88, 38.65], [1.95, 3.81, 38.66], [1.94, 1.88, 36.58], [0.01, 3.81, 36.58], [0.0, 1.85, 34.53], [1.94, 3.82, 34.49], [1.94, 1.96, 32.4], [0.01, 3.72, 32.41], [0.0, 1.88, 29.89], [1.95, 0.21, 30.49]], "relaxed_positions_A": [[0.01, 1.94, 7.23], [1.94, 0.0, 7.39], [1.94, 0.0, 9.2], [3.87, 0.0, 9.86], [1.93, 1.94, 9.86], [3.88, 1.94, 10.52], [0.0, 1.94, 12.35], [1.94, 0.0, 12.45], [0.0, 1.94, 14.94], [1.94, 0.0, 15.05], [1.94, 0.0, 16.88], [0.0, 0.0, 17.54], [1.94, 1.94, 17.54], [0.0, 1.94, 18.21], [0.0, 1.94, 20.04], [1.94, 0.0, 20.15], [0.0, 1.94, 22.64], [1.94, 0.0, 22.74], [1.94, -0.01, 24.57], [3.88, -0.01, 25.25], [1.94, 1.93, 25.26], [0.0, 1.94, 25.88], [0.0, 1.95, 27.79], [1.94, 3.87, 27.64], [1.96, 1.91, 40.74], [0.01, 3.84, 40.62], [0.01, 1.9, 38.63], [1.95, 3.84, 38.63], [1.94, 1.9, 36.56], [0.0, 3.84, 36.55], [0.0, 1.88, 34.51], [1.94, 3.87, 34.46], [1.94, 1.97, 32.4], [0.0, 3.76, 32.39], [0.0, 1.88, 29.86], [1.94, 0.24, 30.5]], "largest_force_eV_per_A": 0.027}, "notes_on_the_results": {"warnings": ["The Fermi level has reached r²SCAN's own conduction band, whose carriers hold it back, so the barriers are less sure. The edges are read just behind the relaxed atoms.", "A negative barrier's size isn't reliable, since the edges were corrected after the charge had settled, and the k-mesh misses the band's extremum. It means that there is little or no barrier, and that the other is about the gap."]}, "run_times": ["structure search with the learned potential PET-MAD and D3 (36 atoms): 87 s on 16 vCPUs (AMD EPYC).", "r²SCAN+rVV10 potentials and edges of a bulk crystal in our DFT code (8 atoms): 14 s on 16 vCPUs (AMD EPYC).", "HSE06 band edges of a bulk crystal in our DFT code (8 atoms): 4 s on 16 vCPUs (AMD EPYC).", "r²SCAN+rVV10 relaxation of a slab in our DFT code, 3 runs (12 to 36 atoms): 40 to 191 s each on 16 vCPUs (Intel Xeon).", "r²SCAN+rVV10 single point of a slab in our DFT code, 3 runs (12 to 36 atoms): 15 to 200 s each on 16 vCPUs (Intel Xeon)."]}